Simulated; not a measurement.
{"series": "The (203)[010] symmetric tilt boundary in C11b crystals", "what_changes": "the crystal", "about": "These values are gathered from the members' own records, and the series may have further members that aren't given here. A pair of members is compared in the methods that have both. The methods disagree on it if two put it in opposite orders, each by more than any stated margin, and it's otherwise too close to tell if one is within that margin. Signs are counted likewise. A percentage is null where the mean size is within the margin. Agreement between methods doesn't show that they're right.", "quantities": [{"quantity": "the boundary's energy, in J/m²", "methods_and_checks": ["DFT at 0 K in the DFT code, on the lowest form that a search with potentials found, but for any that was set aside. r²SCAN relaxed it, and PBEsol and RPBE are single points, scaled to their own bulk volumes. The boundary has the crystal's own composition. The parted faces keep the boundary's repeat, or a small multiple of it, with no larger reconstruction, and may keep part of the boundary. A larger repeat or a further search may find a weaker cut. Our energies of conducting compounds' boundaries have no lab check, as we found no usable measurement."], "members": [{"member": "MoSi2", "r²SCAN": 2.106, "PBEsol": 2.138, "RPBE": 1.918}, {"member": "WSi2", "note": "Few or none of the search's random starts led straight to this form, so a lower one may well exist.", "r²SCAN": 2.133, "PBEsol": 2.137, "RPBE": 1.921}], "agreement": {"margin": 0.02, "all methods": {"on_each_member's_sign": {"agree": 2, "disagree": 0}, "on_each_pair's_order": {"agree": 0, "disagree": 0, "too_close_to_tell": 1}}, "PBEsol against r²SCAN": {"on_each_member's_sign": {"agree": 2, "disagree": 0}, "on_each_pair's_order": {"agree": 0, "disagree": 0, "too_close_to_tell": 1}, "mean_difference": 0.018, "mean_absolute_difference_as_percent_of_the_mean_size": 0.8, "mean_absolute_difference_in_changes_between_members_as_percent_of_their_mean_size": 103.7}, "RPBE against r²SCAN": {"on_each_member's_sign": {"agree": 2, "disagree": 0}, "on_each_pair's_order": {"agree": 0, "disagree": 0, "too_close_to_tell": 1}, "mean_difference": -0.2, "mean_absolute_difference_as_percent_of_the_mean_size": 9.4, "mean_absolute_difference_in_changes_between_members_as_percent_of_their_mean_size": 88.9}}}, {"quantity": "the work of separation, in J/m²", "methods_and_checks": ["DFT at 0 K in the DFT code, on the lowest form that a search with potentials found, but for any that was set aside. r²SCAN relaxed it, and PBEsol and RPBE are single points, scaled to their own bulk volumes. The boundary has the crystal's own composition. The parted faces keep the boundary's repeat, or a small multiple of it, with no larger reconstruction, and may keep part of the boundary. A larger repeat or a further search may find a weaker cut. Our energies of conducting compounds' boundaries have no lab check, as we found no usable measurement."], "members": [{"member": "MoSi2", "r²SCAN": 3.13, "PBEsol": 3.44, "RPBE": 2.62}, {"member": "WSi2", "note": "Few or none of the search's random starts led straight to this form, so a lower one may well exist.", "r²SCAN": 3.26, "PBEsol": 3.56, "RPBE": 2.73}], "agreement": {"margin": 0.04, "all methods": {"on_each_member's_sign": {"agree": 2, "disagree": 0}, "on_each_pair's_order": {"agree": 1, "disagree": 0}}, "PBEsol against r²SCAN": {"on_each_member's_sign": {"agree": 2, "disagree": 0}, "on_each_pair's_order": {"agree": 1, "disagree": 0}, "mean_difference": 0.305, "mean_absolute_difference_as_percent_of_the_mean_size": 9.5, "mean_absolute_difference_in_changes_between_members_as_percent_of_their_mean_size": 7.7}, "RPBE against r²SCAN": {"on_each_member's_sign": {"agree": 2, "disagree": 0}, "on_each_pair's_order": {"agree": 1, "disagree": 0}, "mean_difference": -0.52, "mean_absolute_difference_as_percent_of_the_mean_size": 16.3, "mean_absolute_difference_in_changes_between_members_as_percent_of_their_mean_size": 15.4}}}, {"quantity": "the excess volume, in Å³/Å²", "methods_and_checks": ["DFT at 0 K in the DFT code, on the lowest form that a search with potentials found, but for any that was set aside. r²SCAN relaxed it, and PBEsol and RPBE are single points, scaled to their own bulk volumes. The boundary has the crystal's own composition. The parted faces keep the boundary's repeat, or a small multiple of it, with no larger reconstruction, and may keep part of the boundary. A larger repeat or a further search may find a weaker cut. Our energies of conducting compounds' boundaries have no lab check, as we found no usable measurement."], "members": [{"member": "MoSi2", "r²SCAN": 0.29}, {"member": "WSi2", "note": "Few or none of the search's random starts led straight to this form, so a lower one may well exist.", "r²SCAN": 0.28}]}]}